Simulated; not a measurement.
{"series": "Selective deposition: HfCp(NMe₂)₃ [(cyclopentadienyl)tris(dimethylamido)hafnium] on a layer of benzotriazole on each surface", "what_changes": "the surface", "about": "These values are gathered from the members' own records, and the series may have further members that aren't given here. A pair of members is compared in the methods that have both. The methods disagree on it if two put it in opposite orders, each by more than any stated margin, and it's otherwise too close to tell if one is within that margin. Signs are counted likewise. A percentage is null where the mean size is within the margin. Agreement between methods doesn't show that they're right.", "quantities": [{"quantity": "the whole precursor's adsorption energy on the full layer, in eV", "methods_and_checks": ["Plane-wave PAW DFT on slabs in the DFT code. Learned potentials proposed the structures, r²SCAN+rVV10 converged them, and any other method is a single point on those. Energies have no zero-point terms. Each member has the fastest of its searched reactions, by transition-state theory at 250 °C and 10 Pa, so the sort can change along the series. A product can fall back until its by-product leaves, or until a further step uses it up, which is assumed to take a second. An H atom that splits off an arriving molecule on a metal is assumed not to return. The layer is one packing in a small periodic cell, on an ideal slab, and a missing molecule repeats in every cell. A real layer has a range of gaps, and boundaries and dirt, and can spread aside to make room. A co-reactant can also change it, as by hydrolysing a silane's remaining ligands. So these numbers don't say whether a real film grows. No barrier in a layer has been checked against a measurement. Forty cases on layers were searched again, from another seed and with twice the effort. In r²SCAN+rVV10, 76 bound states moved by 0.06 eV on average (5% of the binding), and three were lower by 0.2 to 0.9 eV. 126 reactions' tops moved by 0.15 eV (13% of their mean distance from the gas's level): 12 were lower by 0.2 to 1.3 eV, and 14 higher by 0.2 to 1.0. So the fastest rate at 250 °C moved over a hundredfold on 17 of 75 faces. Both searches share their potentials and their rules for sites, and can miss the same path. These are calculated steps on ideal slabs, and no forecast of whether or where a film grows, even where the methods agree. A rule that we built on such steps called 22 of 50 published cases of selective deposition rightly (44%), where always saying “no selectivity” gets 25."], "members": [{"member": "amorphous SiO₂ with 4.1 OH per nm²", "r²SCAN+rVV10": -0.98, "rev-vdW-DF2": -0.91, "optB88-vdW": -1.36, "HSE06-D3(BJ)": -1.08, "ωB97M-V": -1.13}, {"member": "amorphous Si₃N₄ with 4.3 NH₂ and 4.3 NH per nm²", "r²SCAN+rVV10": -0.75, "rev-vdW-DF2": -0.68, "optB88-vdW": -1.01, "HSE06-D3(BJ)": -0.82, "ωB97M-V": -0.86}, {"member": "bare Ru(0001)", "r²SCAN+rVV10": -1.18, "rev-vdW-DF2": -0.97, "optB88-vdW": -1.26}, {"member": "bare W(110)", "r²SCAN+rVV10": -1.25, "rev-vdW-DF2": -1.04, "optB88-vdW": -1.34}]}, {"quantity": "the energy of the fastest reaction's top on the full layer, from the reactants, in eV", "methods_and_checks": ["Plane-wave PAW DFT on slabs in the DFT code. Learned potentials proposed the structures, r²SCAN+rVV10 converged them, and any other method is a single point on those. Energies have no zero-point terms. Each member has the fastest of its searched reactions, by transition-state theory at 250 °C and 10 Pa, so the sort can change along the series. A product can fall back until its by-product leaves, or until a further step uses it up, which is assumed to take a second. An H atom that splits off an arriving molecule on a metal is assumed not to return. The layer is one packing in a small periodic cell, on an ideal slab, and a missing molecule repeats in every cell. A real layer has a range of gaps, and boundaries and dirt, and can spread aside to make room. A co-reactant can also change it, as by hydrolysing a silane's remaining ligands. So these numbers don't say whether a real film grows. No barrier in a layer has been checked against a measurement. Forty cases on layers were searched again, from another seed and with twice the effort. In r²SCAN+rVV10, 76 bound states moved by 0.06 eV on average (5% of the binding), and three were lower by 0.2 to 0.9 eV. 126 reactions' tops moved by 0.15 eV (13% of their mean distance from the gas's level): 12 were lower by 0.2 to 1.3 eV, and 14 higher by 0.2 to 1.0. So the fastest rate at 250 °C moved over a hundredfold on 17 of 75 faces. Both searches share their potentials and their rules for sites, and can miss the same path. These are calculated steps on ideal slabs, and no forecast of whether or where a film grows, even where the methods agree. A rule that we built on such steps called 22 of 50 published cases of selective deposition rightly (44%), where always saying “no selectivity” gets 25."], "members": [{"member": "amorphous SiO₂ with 4.1 OH per nm²", "note": "O–H* + HfCp(NMe₂)₃ → O–Hf(C₅H₅)(NMe₂)₂* + HNMe₂. Its top is a constrained structure, and no saddle.", "r²SCAN+rVV10": -0.65, "rev-vdW-DF2": -0.48, "optB88-vdW": -0.92, "HSE06-D3(BJ)": -0.65, "ωB97M-V": -0.82}, {"member": "amorphous Si₃N₄ with 4.3 NH₂ and 4.3 NH per nm²", "note": "[C₆H₄N₃]* + HfCp(NMe₂)₃ → NMe₂* + [C₆H₄N₃]Hf(C₅H₅)(NMe₂)₂, where the inhibitor's group is in square brackets. Its top is a constrained structure, and no saddle.", "rev-vdW-DF2": 4.46, "optB88-vdW": 3.98, "HSE06-D3(BJ)": 4.6, "ωB97M-V": 4.07}, {"member": "bare Ru(0001)", "note": "HfCp(NMe₂)₃ → C₁₁H₂₂HfN₃* + H*, by C–H scission.", "r²SCAN+rVV10": -0.55, "rev-vdW-DF2": -0.23, "optB88-vdW": -0.41}, {"member": "bare W(110)", "note": "HfCp(NMe₂)₃ → C₁₁H₂₂HfN₃* + H*, by C–H scission. Its product has a HfC₁₁H₂₂N₃ with no bond to the face or the layer. Whether that would stay wasn't calculated.", "r²SCAN+rVV10": -0.06, "rev-vdW-DF2": 0.07, "optB88-vdW": -0.12}]}, {"quantity": "the whole precursor's adsorption energy on the layer with one molecule missing, in eV", "methods_and_checks": ["Plane-wave PAW DFT on slabs in the DFT code. Learned potentials proposed the structures, r²SCAN+rVV10 converged them, and any other method is a single point on those. Energies have no zero-point terms. Each member has the fastest of its searched reactions, by transition-state theory at 250 °C and 10 Pa, so the sort can change along the series. A product can fall back until its by-product leaves, or until a further step uses it up, which is assumed to take a second. An H atom that splits off an arriving molecule on a metal is assumed not to return. The layer is one packing in a small periodic cell, on an ideal slab, and a missing molecule repeats in every cell. A real layer has a range of gaps, and boundaries and dirt, and can spread aside to make room. A co-reactant can also change it, as by hydrolysing a silane's remaining ligands. So these numbers don't say whether a real film grows. No barrier in a layer has been checked against a measurement. Forty cases on layers were searched again, from another seed and with twice the effort. In r²SCAN+rVV10, 76 bound states moved by 0.06 eV on average (5% of the binding), and three were lower by 0.2 to 0.9 eV. 126 reactions' tops moved by 0.15 eV (13% of their mean distance from the gas's level): 12 were lower by 0.2 to 1.3 eV, and 14 higher by 0.2 to 1.0. So the fastest rate at 250 °C moved over a hundredfold on 17 of 75 faces. Both searches share their potentials and their rules for sites, and can miss the same path. These are calculated steps on ideal slabs, and no forecast of whether or where a film grows, even where the methods agree. A rule that we built on such steps called 22 of 50 published cases of selective deposition rightly (44%), where always saying “no selectivity” gets 25."], "members": [{"member": "amorphous SiO₂ with 4.1 OH per nm²", "r²SCAN+rVV10": -0.96, "rev-vdW-DF2": -0.87, "optB88-vdW": -1.25, "HSE06-D3(BJ)": -1.01, "ωB97M-V": -1.1}, {"member": "amorphous Si₃N₄ with 4.3 NH₂ and 4.3 NH per nm²", "r²SCAN+rVV10": -0.99, "rev-vdW-DF2": -0.81, "optB88-vdW": -1.24, "HSE06-D3(BJ)": -1.01, "ωB97M-V": -1.21}, {"member": "bare Ru(0001)", "r²SCAN+rVV10": -1.73, "rev-vdW-DF2": -1.17, "optB88-vdW": -1.3}, {"member": "bare W(110)", "r²SCAN+rVV10": -2.42, "rev-vdW-DF2": -2.05, "optB88-vdW": -1.99}]}, {"quantity": "the energy of the fastest reaction's top on the layer with one molecule missing, from the reactants, in eV", "methods_and_checks": ["Plane-wave PAW DFT on slabs in the DFT code. Learned potentials proposed the structures, r²SCAN+rVV10 converged them, and any other method is a single point on those. Energies have no zero-point terms. Each member has the fastest of its searched reactions, by transition-state theory at 250 °C and 10 Pa, so the sort can change along the series. A product can fall back until its by-product leaves, or until a further step uses it up, which is assumed to take a second. An H atom that splits off an arriving molecule on a metal is assumed not to return. The layer is one packing in a small periodic cell, on an ideal slab, and a missing molecule repeats in every cell. A real layer has a range of gaps, and boundaries and dirt, and can spread aside to make room. A co-reactant can also change it, as by hydrolysing a silane's remaining ligands. So these numbers don't say whether a real film grows. No barrier in a layer has been checked against a measurement. Forty cases on layers were searched again, from another seed and with twice the effort. In r²SCAN+rVV10, 76 bound states moved by 0.06 eV on average (5% of the binding), and three were lower by 0.2 to 0.9 eV. 126 reactions' tops moved by 0.15 eV (13% of their mean distance from the gas's level): 12 were lower by 0.2 to 1.3 eV, and 14 higher by 0.2 to 1.0. So the fastest rate at 250 °C moved over a hundredfold on 17 of 75 faces. Both searches share their potentials and their rules for sites, and can miss the same path. These are calculated steps on ideal slabs, and no forecast of whether or where a film grows, even where the methods agree. A rule that we built on such steps called 22 of 50 published cases of selective deposition rightly (44%), where always saying “no selectivity” gets 25."], "members": [{"member": "amorphous SiO₂ with 4.1 OH per nm²", "note": "O–H* + HfCp(NMe₂)₃ → O–Hf(C₅H₅)(NMe₂)₂* + HNMe₂. Its top is a constrained structure, and no saddle.", "r²SCAN+rVV10": -1.01, "rev-vdW-DF2": -0.91, "optB88-vdW": -1.27, "HSE06-D3(BJ)": -1.02, "ωB97M-V": -1.06}, {"member": "amorphous Si₃N₄ with 4.3 NH₂ and 4.3 NH per nm²", "note": "N–H* + HfCp(NMe₂)₃ → N–Hf(C₅H₅)(NMe₂)₂* + HNMe₂.", "r²SCAN+rVV10": 0.64, "rev-vdW-DF2": 0.89, "optB88-vdW": 0.32, "HSE06-D3(BJ)": 0.59, "ωB97M-V": 0.32}, {"member": "bare Ru(0001)", "note": "HfCp(NMe₂)₃ → C₁₁H₂₂HfN₃* + H*, by C–H scission.", "r²SCAN+rVV10": -1.26, "rev-vdW-DF2": -0.74, "optB88-vdW": -0.77}, {"member": "bare W(110)", "note": "HfCp(NMe₂)₃ → C₁₁H₂₂HfN₃* + H*, by C–H scission.", "r²SCAN+rVV10": -1.28, "rev-vdW-DF2": -1.0, "optB88-vdW": -1.05}]}]}